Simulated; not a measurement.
{"formula": "K2ReO3", "space_group": "P6_3/mcm", "property": "magnetic ground state among collinear orders", "method": {"name": "r²SCAN", "program": "dft", "known_error": "On insulators without a U in our tests, it told rightly whether a magnet has a net moment or is an antiferromagnet in 124 of 135, missed measured ordered moments by 0.4 μB on average, and gave an order to 9 of 22 that really have none. Its competing phases and elements may have used any of our builds. Put on one zero, their energies agreed within 0.13 meV per atom in nine of ten, but about one magnetic run in fifty ended in another state."}, "notes": ["The values leave out spin–orbit coupling.", "The gap in r²SCAN is typically 20 to 30% too narrow, by our tests.", "With spin–orbit coupling a gap in r²SCAN is usually too narrow, so it needn't be nearer the real one than the gap without."], "structure": {"cell": {"a": 6.09, "c": 13.394}, "sites": [["K", "4c", "1/3", "2/3", 0.25], ["K", "4d", "1/3", "2/3", 0], ["Re", "4e", 0, 0, 0.1628], ["O", "12k", 0.2879, 0, 0.1281]], "relaxed_in": "r²SCAN", "starting_structure": "a guess, made by putting other elements into another crystal's structure, and relaxing or resizing it with learned potentials"}, "values": {"magnetic_order": "none", "kind_of_order_is_decided_in_this_method": true, "net_moment_μB_per_formula_unit": 0.0}, "ground_state": {"method": "r²SCAN", "program": "dft", "energy_above_hull_meV_per_atom": 0}, "notes_on_the_results": {"notes": ["No moments survive from a start with parallel spins."]}}